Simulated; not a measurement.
{"material": "I4₁/a NbO₂(100) on P2₁3 FeSi(110)", "family": "junctions of semiconductors and insulators", "design": {"substrate": "FeSi", "film": "NbO2", "fit": 1}, "method": "One abrupt interface between two stoichiometric slabs in vacuum, at 0 K, with the film strained to the substrate. Indices are on the axes of each space group's standard setting. Each crystal was relaxed beforehand in r²SCAN+rVV10 in VASP. The learned potential PET-MAD ranked its faces and endings, and with D3 chose the arrangement, and but for magnetic metals and some other magnets set the film's thinning and inner displacements and each slab's far face, which DFT holds as they are. r²SCAN+rVV10 in our DFT code (PAW, 480 eV, dipole correction) relaxed up to 6 Å on each side of the interface, and the same atoms of each slab alone, for up to three pairs of endings. The values are those of the pair with the highest work of separation less the cost of its two cuts, which is the potential's less what the bare slabs gain in DFT. Band edges are those of the unstrained bulk crystals in HSE06, plus any spin–orbit shift from r²SCAN in VASP, lined up by the atoms' potentials in each slab's middle, and followed to the interface along any field there.", "check_against_measurements": {"summary": "The valence offsets were compared with published measurements on 103 pairs, whatever face was measured, and the conduction offsets on 40, many of them derived from measured gaps. They were 0.91 and 0.93 eV off (root mean square). Half of the valence offsets were within 0.38 eV, but 19 missed by over 1 eV, and the worst by 3.9 eV. Sorted afterwards, those with a face that is said to be made neutral by a partly filled plane, or with a warning of a field, did no better than predicting no change, and those with a gap of over 6 eV were about 1.2 eV off. The work and the dipole are unchecked. About a fifth of the library was added after this comparison: most of its magnets, ordered alloys and semimetals, every crystal of over 24 atoms, and those with Pr, Nd or a noble gas.", "properties": {"valence offset": {"bar": "missed, with a mean error in a change of 0.92 eV, against a bar of 0.35 and 1.76 for predicting no change", "least_change_taken_as_resolved": "0.95 eV"}, "conduction offset": {"bar": "missed, with a mean error in a change of 0.70 eV, against a bar of 0.35 and 1.42 for predicting no change", "least_change_taken_as_resolved": "0.95 eV"}}}, "known_limit": "Our DFT code often warns that a k-mesh, which is shifted off Γ, lacks the crystal's symmetry. For 107 bulk crystals with that warning, the HSE06 gaps were within 0.1 eV of VASP's. Its effect on the slabs is untested.", "warnings": ["FeSi is taken to have no magnetic order, and so has no spin here, whether or not r²SCAN would give it a moment.", "Only those faces of NbO₂ that have small cells were tried, so it may have one of lower energy.", "Nothing tests how far the two crystals would react in time, or whether this interface could be grown. Other faces, endings or oxygen contents can give very different values."], "caution": "Some of these results are doubtful; see the notes after them.", "substrate": {"formula": "FeSi", "space_group": "P2_13", "lattice_lengths_A": [4.399, 4.399, 4.399], "face": "(110)", "cells_in_the_ending": 1, "outer_planes_before_relaxing": "Si, FeSi at 0.6 Å, Fe₂ at 1.3 Å, FeSi at 2.1 Å", "on_the_relaxed_bare_face": "each element's outermost atom lies at a depth of 0.0 Å for Si and 0.6 Å for Fe", "hse06_gap_eV": 1.46, "r2scan_rvv10_gap_without_spin_orbit_coupling_eV": 0.33, "spin_orbit_coupling_included": false, "bare_ionisation_energy_eV": 5.96, "bare_electron_affinity_eV": 4.5}, "film": {"formula": "NbO2", "space_group": "I4_1/a", "lattice_lengths_A": [13.685, 13.685, 5.986], "face": "(100)", "cells_in_the_ending": 1, "outer_planes_before_relaxing": "O₄, Nb₈O₈ at 1.5 Å, O₄ at 3.0 Å", "on_the_relaxed_bare_face": "each element's outermost atom lies at a depth of 0.0 Å for O and 1.1 Å for Nb", "note": "The lattice lengths are the unstrained crystal's, and the bare levels the strained film's.", "hse06_gap_eV": 1.52, "r2scan_rvv10_gap_without_spin_orbit_coupling_eV": 0.72, "spin_orbit_coupling_included": true, "bare_ionisation_energy_eV": 4.89, "bare_electron_affinity_eV": 3.37}, "fit": "1 cell of NbO₂(100) on 3 of FeSi(110), with [001] along [1-10], in 82.1 Å² and 384 atoms; the film is strained by +3.9% and −3.6% in the plane and −0.4% along its normal", "values": {"valence_offset_eV": -0.46, "conduction_offset_eV": -0.4, "work_of_separation_J_per_m2": 1.43, "shortest_distance_across_A": 1.69, "interface_dipole_eV": -1.53, "alignment": "staggered (type II), with the lower conduction edge in NbO₂ and the higher valence edge in FeSi"}, "standard_errors": {"work_of_separation_J_per_m2": 0.04, "valence_offset_eV": 0.21, "conduction_offset_eV": 0.21, "interface_dipole_eV": 0.21, "shortest_distance_across_A": 0.01}, "definitions": {"valence_offset_eV": "The film's valence edge less the substrate's.", "conduction_offset_eV": "The film's conduction edge less the substrate's.", "work_of_separation_J_per_m2": "The energy to part the interface into two relaxed slabs, with the film still strained.", "shortest_distance_across_A": "The shortest distance between an atom of the substrate and one of the film.", "interface_dipole_eV": "How far joining raises the film's levels against the substrate's, from where a common vacuum level puts them.", "standard_errors": "Rough allowances for tied endings, a field in a slab, charge in r²SCAN's bands or a semimetal's gap on the k-mesh. They aren't statistical, and leave out the method's own error."}, "search": ["the learned potential PET-MAD, with D3's dispersion, relaxed 64 placings of 2 pairs of endings, and has a work of separation of 1.47 J/m² for this one", "FeSi ends, before relaxing and in one cell of its face, in Si, FeSi at 0.6 Å, Fe₂ at 1.3 Å, FeSi at 2.1 Å", "NbO₂ ends, before relaxing and in one cell of its face, in O₄, Nb₈O₈ at 1.5 Å, O₄ at 3.0 Å"], "other_endings": ["in the same DFT with NbO₂ ending in another arrangement of the same planes, which ranks 0.04 J/m² behind: valence offset −0.34 eV, conduction offset −0.28 eV, dipole −1.40 eV and work of separation 1.50 J/m², with a bare ionisation energy of 4.90 eV for NbO₂ and O–Si nearest across (its joined cell's furthest atom, of Nb, moved 0.44 Å; less sure, for a field in a slab, charge in r²SCAN's own bands and states deep in a bare slab's gap)", "another pair of endings ties with the first, in this ranking or in the potential's alone, so its values could have come first"], "bonding": "shortest distance across 1.69 Å (O–Si, the film's atom first); contacts within 1.17 times their covalent radii and 0.7 Å of both atoms' shortest: O–Si 4.9 per nm² at 1.69–1.86 Å, O–Fe 3.7 per nm² at 2.06–2.14 Å, Nb–Si 2.4 per nm² at 2.76–2.81 Å, Nb–Fe 2.4 per nm² at 3.13–3.43 Å", "structure": {"cell_A": [[0.0, 6.221, 0.0], [-13.196, 0.0, 0.0], [0.0, 0.0, 67.2]], "symbols": "Si Fe Si Fe Fe Fe Si Si Si Fe Si Fe Fe Fe Si Si Si Fe Si Fe Fe Fe Si Si Si Fe Si Fe Fe Fe Si Si Si Fe Si Fe Fe Fe Si Si Si Fe Si Fe Fe Fe Si Si Si Fe Si Fe Fe Fe Si Si Si Fe Si Fe Fe Fe Si Si Si Fe Si Fe Fe Fe Si Si Si Fe Si Fe Fe Fe Si Si Si Fe Si Fe Fe Fe Si Si Si Fe Si Fe Fe Fe Si Si Si Fe Si Fe Fe Fe Si Si Si Fe Si Fe Fe Fe Si Si Si Fe Si Fe Fe Fe Si Si Si Fe Si Fe Fe Fe Si Si Si Fe Si Fe Fe Fe Si Si Si Fe Si Fe Fe Fe Si Si Si Fe Si Fe Fe Fe Si Si Si Fe Si Fe Fe Fe Si Si Si Fe Si Fe Fe Fe Si Si Si Fe Si Fe Fe Fe Si Si Si Fe Si Fe Fe Fe Si Si Si Fe Si Fe Fe Fe Si Si O O O O Nb Nb O O Nb Nb O O Nb Nb O O O O Nb Nb O O O O O O O O Nb Nb O O O O Nb Nb O O Nb Nb O O Nb Nb O O O O O O O O Nb Nb O O Nb Nb O O Nb Nb O O O O Nb Nb O O O O O O O O Nb Nb O O O O Nb Nb O O Nb Nb O O Nb Nb O O O O O O O O Nb Nb Nb Nb O O O O Nb Nb O O O O Nb Nb O O O O O O O O Nb Nb O O O O Nb Nb O O Nb Nb O O Nb Nb O O O O O O O O Nb Nb O O Nb Nb O O Nb Nb O O O O Nb Nb O O O O O O O O Nb Nb O O O O Nb Nb O O Nb Nb O O Nb Nb O O O O", "substrate_atoms": 192, "positions_from_the_learned_potential_A": [[-6.14, 6.09, 7.68], [-8.33, 5.55, 8.25], [-7.05, 3.68, 8.27], [-4.87, 3.19, 8.9], [-7.07, 1.53, 9.06], [-6.1, 5.34, 9.81], [-4.82, 1.02, 9.59], [-8.39, 4.69, 10.34], [-6.19, 3.08, 10.71], [-8.32, 2.4, 11.28], [-7.0, 0.59, 11.28], [-4.89, 0.01, 11.99], [-7.09, 4.66, 12.16], [-6.11, 2.25, 12.84], [-4.8, 4.09, 12.84], [-8.4, 1.56, 13.4], [-6.2, 0.0, 13.82], [-8.3, 5.52, 14.39], [-7.0, 3.68, 14.39], [-4.9, 3.11, 15.09], [-7.09, 1.56, 15.24], [-6.1, 5.37, 15.94], [-4.8, 0.99, 15.94], [-8.4, 4.67, 16.51], [-6.2, 3.11, 16.93], [-8.3, 2.41, 17.5], [-7.0, 0.57, 17.5], [-4.9, 0.0, 18.2], [-7.09, 4.67, 18.35], [-6.1, 2.26, 19.05], [-4.8, 4.1, 19.05], [-8.4, 1.56, 19.62], [-6.2, 0.0, 20.04], [-8.3, 5.52, 20.61], [-7.0, 3.68, 20.61], [-4.9, 3.11, 21.31], [-7.09, 1.56, 21.46], [-6.1, 5.37, 22.16], [-4.8, 0.99, 22.16], [-8.4, 4.67, 22.73], [-6.2, 3.11, 23.15], [-8.3, 2.41, 23.72], [-7.0, 0.57, 23.72], [-4.9, 0.0, 24.42], [-7.09, 4.67, 24.57], [-6.1, 2.26, 25.27], [-4.8, 4.1, 25.27], [-8.4, 1.56, 25.84], [-6.2, 0.0, 26.26], [-8.3, 5.52, 26.82], [-7.01, 3.68, 26.82], [-4.9, 3.11, 27.52], [-7.1, 1.55, 27.68], [-6.13, 5.34, 28.37], [-4.81, 0.96, 28.37], [-8.38, 4.69, 28.97], [-6.2, 3.12, 29.35], [-8.31, 2.45, 29.93], [-7.01, 0.53, 30.0], [-4.88, 6.2, 30.55], [-7.07, 4.62, 30.86], [-6.05, 2.21, 31.38], [-4.77, 4.08, 31.49], [-8.5, 1.49, 31.94], [-1.74, 6.09, 7.68], [-3.93, 5.55, 8.25], [-2.65, 3.68, 8.27], [-0.47, 3.19, 8.9], [-2.67, 1.53, 9.06], [-1.7, 5.34, 9.81], [-0.42, 1.02, 9.59], [-3.99, 4.69, 10.34], [-1.79, 3.08, 10.71], [-3.92, 2.4, 11.28], [-2.6, 0.59, 11.28], [-0.49, 0.01, 11.99], [-2.69, 4.66, 12.16], [-1.71, 2.25, 12.84], [-0.4, 4.09, 12.84], [-4.0, 1.56, 13.4], [-1.8, 0.0, 13.82], [-3.9, 5.52, 14.39], [-2.6, 3.68, 14.39], [-0.5, 3.11, 15.09], [-2.7, 1.56, 15.24], [-1.7, 5.37, 15.94], [-0.4, 0.99, 15.94], [-4.0, 4.67, 16.51], [-1.8, 3.11, 16.93], [-3.9, 2.41, 17.5], [-2.6, 0.57, 17.5], [-0.5, 0.0, 18.2], [-2.7, 4.67, 18.35], [-1.7, 2.26, 19.05], [-0.4, 4.1, 19.05], [-4.0, 1.56, 19.62], [-1.8, 0.0, 20.04], [-3.9, 5.52, 20.61], [-2.6, 3.68, 20.61], [-0.5, 3.11, 21.31], [-2.7, 1.56, 21.46], [-1.7, 5.37, 22.16], [-0.4, 0.99, 22.16], [-4.0, 4.67, 22.73], [-1.8, 3.11, 23.15], [-3.9, 2.41, 23.72], [-2.6, 0.57, 23.72], [-0.5, 0.0, 24.42], [-2.7, 4.67, 24.57], [-1.7, 2.26, 25.27], [-0.4, 4.1, 25.27], [-4.0, 1.56, 25.84], [-1.8, 0.0, 26.26], [-3.91, 5.52, 26.82], [-2.6, 3.68, 26.82], [-0.49, 3.12, 27.52], [-2.7, 1.55, 27.67], [-1.72, 5.36, 28.36], [-0.4, 0.99, 28.38], [-3.99, 4.67, 28.95], [-1.78, 3.09, 29.36], [-3.88, 2.42, 29.86], [-2.61, 0.52, 30.02], [-0.45, 0.07, 30.52], [-2.69, 4.6, 30.77], [-1.77, 2.13, 31.47], [-0.5, 4.19, 31.36], [-3.97, 1.52, 31.91], [-10.54, 6.09, 7.68], [-12.73, 5.55, 8.25], [-11.45, 3.68, 8.27], [-9.27, 3.19, 8.9], [-11.47, 1.53, 9.06], [-10.5, 5.34, 9.81], [-9.22, 1.02, 9.59], [-12.79, 4.69, 10.34], [-10.59, 3.08, 10.71], [-12.71, 2.4, 11.28], [-11.4, 0.59, 11.28], [-9.29, 0.01, 11.99], [-11.49, 4.66, 12.16], [-10.5, 2.25, 12.84], [-9.2, 4.09, 12.84], [-12.79, 1.56, 13.4], [-10.6, 0.0, 13.82], [-12.7, 5.52, 14.39], [-11.4, 3.68, 14.39], [-9.29, 3.11, 15.09], [-11.49, 1.56, 15.24], [-10.5, 5.37, 15.94], [-9.2, 0.99, 15.94], [-12.79, 4.67, 16.51], [-10.6, 3.11, 16.93], [-12.7, 2.41, 17.5], [-11.4, 0.57, 17.5], [-9.29, 0.0, 18.2], [-11.49, 4.67, 18.35], [-10.5, 2.26, 19.05], [-9.2, 4.1, 19.05], [-12.79, 1.56, 19.62], [-10.6, 0.0, 20.04], [-12.7, 5.52, 20.61], [-11.4, 3.68, 20.61], [-9.29, 3.11, 21.31], [-11.49, 1.56, 21.46], [-10.5, 5.37, 22.16], [-9.2, 0.99, 22.16], [-12.79, 4.67, 22.73], [-10.6, 3.11, 23.15], [-12.7, 2.41, 23.72], [-11.4, 0.57, 23.72], [-9.29, 0.0, 24.42], [-11.49, 4.67, 24.57], [-10.5, 2.26, 25.27], [-9.2, 4.1, 25.27], [-12.79, 1.56, 25.84], [-10.6, 0.0, 26.26], [-12.7, 5.52, 26.81], [-11.4, 3.68, 26.82], [-9.29, 3.12, 27.52], [-11.49, 1.56, 27.68], [-10.5, 5.36, 28.35], [-9.2, 0.99, 28.38], [-12.78, 4.7, 28.93], [-10.58, 3.11, 29.37], [-12.69, 2.48, 29.94], [-11.38, 0.57, 29.96], [-9.29, 0.03, 30.54], [-11.46, 4.64, 30.75], [-10.52, 2.28, 31.57], [-9.32, 4.19, 31.42], [-12.58, 1.46, 31.94], [-3.77, 1.42, 59.48], [-10.37, 1.41, 59.5], [-3.75, 4.52, 59.52], [-10.36, 4.52, 59.51], [-0.46, 1.7, 57.96], [-7.05, 1.32, 57.97], [-12.4, 6.11, 58.26], [-5.78, 3.18, 58.24], [-3.87, 2.85, 58.26], [-10.46, 5.97, 58.43], [-8.3, 3.12, 58.29], [-1.69, 6.15, 58.29], [-3.63, 5.97, 58.46], [-10.23, 2.85, 58.31], [-8.4, 6.12, 58.45], [-1.83, 3.14, 58.4], [-12.27, 3.15, 58.37], [-5.68, 6.11, 58.38], [-7.06, 4.76, 57.76], [-0.46, 4.48, 57.76], [-3.69, 4.64, 56.91], [-10.28, 4.63, 56.91], [-3.77, 1.55, 56.83], [-10.36, 1.58, 56.86], [-0.37, 1.24, 56.17], [-6.97, 1.82, 56.18], [-0.48, 4.69, 55.96], [-7.1, 4.59, 55.95], [-10.23, 4.46, 54.92], [-3.64, 4.81, 54.91], [-5.17, 6.05, 54.86], [-11.76, 3.24, 54.88], [-8.86, 3.03, 54.75], [-2.24, 6.21, 54.75], [-0.48, 2.84, 54.79], [-7.09, 0.23, 54.79], [-9.03, 0.02, 54.85], [-2.42, 3.06, 54.84], [-0.22, 0.12, 54.56], [-6.83, 2.95, 54.57], [-4.93, 3.17, 54.8], [-11.52, 6.09, 54.82], [-3.75, 1.39, 54.66], [-10.38, 1.64, 54.65], [-0.43, 4.63, 53.36], [-7.07, 4.64, 53.37], [-0.47, 1.49, 53.21], [-7.04, 1.57, 53.22], [-10.35, 4.68, 52.89], [-3.76, 4.6, 52.89], [-10.4, 1.55, 52.74], [-3.77, 1.53, 52.74], [-7.11, 4.85, 51.47], [-0.44, 4.47, 51.47], [-5.81, 3.07, 51.36], [-12.4, 0.03, 51.34], [-10.52, 6.0, 51.38], [-3.93, 3.29, 51.38], [-1.76, 6.21, 51.34], [-8.37, 3.07, 51.35], [-10.26, 3.32, 51.37], [-3.64, 5.97, 51.38], [-1.94, 3.04, 51.34], [-8.55, 0.1, 51.36], [-5.6, 0.07, 51.34], [-12.2, 2.97, 51.32], [-0.5, 1.7, 51.14], [-7.07, 1.4, 51.14], [-10.36, 1.52, 50.03], [-3.76, 1.56, 50.04], [-10.36, 4.71, 49.83], [-3.81, 4.6, 49.84], [-7.06, 4.57, 49.46], [-0.42, 4.7, 49.45], [-7.06, 1.55, 49.26], [-0.47, 1.51, 49.25], [-3.72, 1.37, 48.15], [-10.34, 1.67, 48.15], [-11.82, 2.98, 47.95], [-5.22, 0.11, 47.97], [-2.29, 0.0, 47.95], [-8.86, 2.98, 47.94], [-7.15, 5.96, 47.92], [-0.58, 3.32, 47.91], [-2.46, 3.08, 47.95], [-9.04, 6.2, 47.95], [-6.9, 3.29, 47.91], [-0.29, 6.0, 47.91], [-11.6, 6.22, 47.94], [-5.01, 3.03, 47.95], [-10.33, 4.43, 47.82], [-3.8, 4.82, 47.81], [-7.03, 1.52, 46.55], [-0.47, 1.53, 46.55], [-7.06, 4.6, 46.39], [-0.45, 4.68, 46.4], [-3.75, 1.57, 46.08], [-10.36, 1.49, 46.07], [-3.8, 4.66, 45.92], [-10.36, 4.64, 45.93], [-0.51, 1.74, 44.66], [-7.04, 1.36, 44.66], [-3.92, 2.89, 44.57], [-10.53, 0.18, 44.57], [-12.41, 6.18, 44.55], [-5.8, 3.14, 44.53], [-8.36, 3.1, 44.52], [-1.78, 6.18, 44.53], [-3.66, 0.21, 44.56], [-10.24, 2.86, 44.57], [-8.54, 6.15, 44.53], [-1.95, 3.21, 44.54], [-12.2, 3.18, 44.53], [-5.6, 6.08, 44.51], [-7.1, 4.81, 44.32], [-0.48, 4.51, 44.33], [-3.76, 4.63, 43.22], [-10.36, 4.67, 43.22], [-3.76, 1.6, 43.02], [-10.4, 1.49, 43.03], [-0.46, 1.46, 42.64], [-7.01, 1.59, 42.63], [-0.46, 4.66, 42.44], [-7.07, 4.62, 42.43], [-10.31, 4.48, 41.33], [-3.74, 4.78, 41.33], [-5.22, 6.09, 41.14], [-11.82, 3.22, 41.15], [-8.88, 3.11, 41.13], [-2.26, 6.09, 41.12], [-0.55, 2.85, 41.1], [-7.18, 0.21, 41.1], [-9.06, 6.2, 41.14], [-2.44, 3.09, 41.13], [-0.3, 0.18, 41.09], [-6.89, 2.89, 41.09], [-5.01, 3.1, 41.12], [-11.61, 6.14, 41.13], [-3.73, 1.32, 41.0], [-10.4, 1.71, 41.0], [-0.43, 4.63, 39.73], [-7.07, 4.64, 39.74], [-0.47, 1.49, 39.58], [-7.04, 1.57, 39.59], [-10.35, 4.68, 39.26], [-3.76, 4.6, 39.26], [-10.4, 1.55, 39.11], [-3.77, 1.53, 39.11], [-7.09, 4.83, 37.84], [-0.45, 4.43, 37.86], [-5.81, 3.05, 37.73], [-12.37, 0.04, 37.75], [-10.5, 6.01, 37.69], [-3.93, 3.3, 37.75], [-1.77, 6.19, 37.78], [-8.34, 3.06, 37.7], [-10.23, 3.31, 37.72], [-3.65, 5.97, 37.75], [-1.96, 3.03, 37.72], [-8.53, 0.09, 37.73], [-5.62, 0.08, 37.77], [-12.18, 2.96, 37.7], [-0.49, 1.69, 37.58], [-7.07, 1.4, 37.49], [-10.32, 1.53, 36.34], [-3.7, 1.48, 36.46], [-10.38, 4.64, 36.16], [-3.88, 4.66, 36.2], [-6.97, 4.6, 35.84], [-0.41, 4.88, 35.94], [-6.99, 1.53, 35.61], [-0.64, 1.42, 35.67], [-3.4, 1.52, 34.58], [-10.26, 1.63, 34.35], [-11.78, 2.95, 34.59], [-4.98, 0.17, 34.32], [-2.44, 6.06, 34.21], [-8.81, 3.09, 34.48], [-6.96, 5.97, 34.32], [-0.45, 3.29, 34.62], [-2.46, 3.24, 34.47], [-9.0, 6.14, 34.29], [-6.83, 3.3, 34.24], [-0.36, 6.02, 34.36], [-11.63, 6.19, 34.22], [-4.91, 2.87, 34.5], [-10.32, 4.43, 34.15], [-4.01, 4.66, 34.16], [-7.15, 1.57, 32.96], [-0.58, 1.71, 33.15], [-7.18, 4.74, 32.8], [-0.36, 4.46, 33.03]], "relaxed_positions_A": [[-6.14, 6.09, 7.68], [-8.33, 5.55, 8.25], [-7.05, 3.68, 8.27], [-4.87, 3.19, 8.9], [-7.07, 1.53, 9.06], [-6.1, 5.34, 9.81], [-4.82, 1.02, 9.59], [-8.39, 4.69, 10.34], [-6.19, 3.08, 10.71], [-8.32, 2.4, 11.28], [-7.0, 0.59, 11.28], [-4.89, 0.01, 11.99], [-7.09, 4.66, 12.16], [-6.11, 2.25, 12.84], [-4.8, 4.09, 12.84], [-8.4, 1.56, 13.4], [-6.2, 0.0, 13.82], [-8.3, 5.52, 14.39], [-7.0, 3.68, 14.39], [-4.9, 3.11, 15.09], [-7.09, 1.56, 15.24], [-6.1, 5.37, 15.94], [-4.8, 0.99, 15.94], [-8.4, 4.67, 16.51], [-6.2, 3.11, 16.93], [-8.3, 2.41, 17.5], [-7.0, 0.57, 17.5], [-4.9, 0.0, 18.2], [-7.09, 4.67, 18.35], [-6.1, 2.26, 19.05], [-4.8, 4.1, 19.05], [-8.4, 1.56, 19.62], [-6.2, 0.0, 20.04], [-8.3, 5.52, 20.61], [-7.0, 3.68, 20.61], [-4.9, 3.11, 21.31], [-7.09, 1.56, 21.46], [-6.1, 5.37, 22.16], [-4.8, 0.99, 22.16], [-8.4, 4.67, 22.73], [-6.2, 3.11, 23.15], [-8.3, 2.41, 23.72], [-7.0, 0.57, 23.72], [-4.9, 0.0, 24.42], [-7.09, 4.67, 24.57], [-6.1, 2.26, 25.27], [-4.8, 4.1, 25.27], [-8.4, 1.56, 25.84], [-6.2, 0.0, 26.26], [-8.3, 5.52, 26.82], [-7.01, 3.68, 26.84], [-4.9, 3.11, 27.53], [-7.09, 1.55, 27.69], [-6.12, 5.36, 28.38], [-4.79, 0.96, 28.39], [-8.39, 4.69, 28.99], [-6.19, 3.12, 29.38], [-8.3, 2.45, 29.94], [-7.02, 0.55, 30.0], [-4.88, 6.17, 30.6], [-7.06, 4.64, 30.83], [-6.07, 2.21, 31.45], [-4.78, 4.07, 31.55], [-8.57, 1.49, 31.95], [-1.74, 6.09, 7.68], [-3.93, 5.55, 8.25], [-2.65, 3.68, 8.27], [-0.47, 3.19, 8.9], [-2.67, 1.53, 9.06], [-1.7, 5.34, 9.81], [-0.42, 1.02, 9.59], [-3.99, 4.69, 10.34], [-1.79, 3.08, 10.71], [-3.92, 2.4, 11.28], [-2.6, 0.59, 11.28], [-0.49, 0.01, 11.99], [-2.69, 4.66, 12.16], [-1.71, 2.25, 12.84], [-0.4, 4.09, 12.84], [-4.0, 1.56, 13.4], [-1.8, 0.0, 13.82], [-3.9, 5.52, 14.39], [-2.6, 3.68, 14.39], [-0.5, 3.11, 15.09], [-2.7, 1.56, 15.24], [-1.7, 5.37, 15.94], [-0.4, 0.99, 15.94], [-4.0, 4.67, 16.51], [-1.8, 3.11, 16.93], [-3.9, 2.41, 17.5], [-2.6, 0.57, 17.5], [-0.5, 0.0, 18.2], [-2.7, 4.67, 18.35], [-1.7, 2.26, 19.05], [-0.4, 4.1, 19.05], [-4.0, 1.56, 19.62], [-1.8, 0.0, 20.04], [-3.9, 5.52, 20.61], [-2.6, 3.68, 20.61], [-0.5, 3.11, 21.31], [-2.7, 1.56, 21.46], [-1.7, 5.37, 22.16], [-0.4, 0.99, 22.16], [-4.0, 4.67, 22.73], [-1.8, 3.11, 23.15], [-3.9, 2.41, 23.72], [-2.6, 0.57, 23.72], [-0.5, 0.0, 24.42], [-2.7, 4.67, 24.57], [-1.7, 2.26, 25.27], [-0.4, 4.1, 25.27], [-4.0, 1.56, 25.84], [-1.8, 0.0, 26.26], [-3.91, 5.52, 26.82], [-2.61, 3.68, 26.83], [-0.49, 3.12, 27.52], [-2.69, 1.55, 27.67], [-1.71, 5.35, 28.35], [-0.39, 0.99, 28.37], [-3.99, 4.68, 28.96], [-1.79, 3.1, 29.35], [-3.89, 2.42, 29.9], [-2.61, 0.53, 30.01], [-0.42, 0.07, 30.48], [-2.69, 4.62, 30.77], [-1.76, 2.18, 31.47], [-0.46, 4.21, 31.33], [-3.95, 1.52, 31.94], [-10.54, 6.09, 7.68], [-12.73, 5.55, 8.25], [-11.45, 3.68, 8.27], [-9.27, 3.19, 8.9], [-11.47, 1.53, 9.06], [-10.5, 5.34, 9.81], [-9.22, 1.02, 9.59], [-12.79, 4.69, 10.34], [-10.59, 3.08, 10.71], [-12.71, 2.4, 11.28], [-11.4, 0.59, 11.28], [-9.29, 0.01, 11.99], [-11.49, 4.66, 12.16], [-10.5, 2.25, 12.84], [-9.2, 4.09, 12.84], [-12.79, 1.56, 13.4], [-10.6, 0.0, 13.82], [-12.7, 5.52, 14.39], [-11.4, 3.68, 14.39], [-9.29, 3.11, 15.09], [-11.49, 1.56, 15.24], [-10.5, 5.37, 15.94], [-9.2, 0.99, 15.94], [-12.79, 4.67, 16.51], [-10.6, 3.11, 16.93], [-12.7, 2.41, 17.5], [-11.4, 0.57, 17.5], [-9.29, 0.0, 18.2], [-11.49, 4.67, 18.35], [-10.5, 2.26, 19.05], [-9.2, 4.1, 19.05], [-12.79, 1.56, 19.62], [-10.6, 0.0, 20.04], [-12.7, 5.52, 20.61], [-11.4, 3.68, 20.61], [-9.29, 3.11, 21.31], [-11.49, 1.56, 21.46], [-10.5, 5.37, 22.16], [-9.2, 0.99, 22.16], [-12.79, 4.67, 22.73], [-10.6, 3.11, 23.15], [-12.7, 2.41, 23.72], [-11.4, 0.57, 23.72], [-9.29, 0.0, 24.42], [-11.49, 4.67, 24.57], [-10.5, 2.26, 25.27], [-9.2, 4.1, 25.27], [-12.79, 1.56, 25.84], [-10.6, 0.0, 26.26], [-12.7, 5.53, 26.8], [-11.39, 3.68, 26.83], [-9.28, 3.12, 27.53], [-11.48, 1.57, 27.68], [-10.5, 5.36, 28.35], [-9.18, 0.97, 28.39], [-12.76, 4.71, 28.93], [-10.56, 3.11, 29.37], [-12.69, 2.49, 29.94], [-11.38, 0.59, 29.94], [-9.3, 0.0, 30.56], [-11.42, 4.64, 30.74], [-10.53, 2.42, 31.6], [-9.2, 4.28, 31.73], [-12.6, 1.42, 31.94], [-3.88, 1.34, 59.6], [-10.48, 1.32, 59.63], [-3.86, 4.43, 59.65], [-10.48, 4.43, 59.64], [-0.57, 1.62, 58.09], [-7.16, 1.24, 58.09], [-12.51, 6.03, 58.39], [-5.9, 3.09, 58.37], [-3.98, 2.76, 58.38], [-10.57, 5.89, 58.56], [-8.41, 3.04, 58.41], [-1.8, 6.06, 58.41], [-3.74, 5.89, 58.59], [-10.34, 2.76, 58.43], [-8.51, 6.04, 58.58], [-1.95, 3.06, 58.53], [-12.38, 3.06, 58.49], [-5.79, 6.02, 58.5], [-7.17, 4.68, 57.88], [-0.57, 4.39, 57.89], [-3.8, 4.56, 57.04], [-10.39, 4.55, 57.03], [-3.88, 1.47, 56.95], [-10.47, 1.49, 56.99], [-0.48, 1.15, 56.3], [-7.08, 1.73, 56.3], [-0.59, 4.61, 56.09], [-7.21, 4.5, 56.07], [-10.34, 4.37, 55.04], [-3.75, 4.73, 55.04], [-5.28, 5.96, 54.99], [-11.87, 3.15, 55.0], [-8.97, 2.94, 54.87], [-2.35, 6.12, 54.87], [-0.59, 2.75, 54.91], [-7.2, 0.14, 54.92], [-9.14, -0.07, 54.97], [-2.53, 2.97, 54.97], [-0.33, 0.03, 54.69], [-6.94, 2.87, 54.69], [-5.05, 3.09, 54.93], [-11.64, 6.0, 54.95], [-3.86, 1.3, 54.78], [-10.49, 1.55, 54.77], [-0.54, 4.54, 53.49], [-7.18, 4.56, 53.49], [-0.58, 1.41, 53.33], [-7.16, 1.48, 53.34], [-10.46, 4.6, 53.02], [-3.87, 4.52, 53.01], [-10.51, 1.47, 52.86], [-3.88, 1.45, 52.87], [-7.22, 4.77, 51.6], [-0.55, 4.38, 51.6], [-5.92, 2.99, 51.48], [-12.51, -0.05, 51.47], [-10.63, 5.92, 51.51], [-4.04, 3.2, 51.51], [-1.87, 6.12, 51.46], [-8.48, 2.98, 51.47], [-10.37, 3.24, 51.5], [-3.75, 5.88, 51.51], [-2.05, 2.96, 51.47], [-8.66, 0.01, 51.48], [-5.71, -0.02, 51.47], [-12.31, 2.88, 51.45], [-0.61, 1.61, 51.26], [-7.19, 1.32, 51.27], [-10.47, 1.44, 50.16], [-3.87, 1.47, 50.16], [-10.47, 4.62, 49.96], [-3.92, 4.51, 49.97], [-7.17, 4.49, 49.58], [-0.53, 4.61, 49.57], [-7.17, 1.46, 49.38], [-0.58, 1.42, 49.37], [-3.83, 1.29, 48.27], [-10.45, 1.58, 48.27], [-11.93, 2.9, 48.08], [-5.33, 0.02, 48.09], [-2.4, -0.08, 48.07], [-8.97, 2.9, 48.06], [-7.26, 5.88, 48.04], [-0.69, 3.23, 48.04], [-2.57, 3.0, 48.08], [-9.15, 6.12, 48.07], [-7.01, 3.2, 48.03], [-0.4, 5.92, 48.03], [-11.72, 6.13, 48.06], [-5.12, 2.94, 48.07], [-10.44, 4.34, 47.94], [-3.91, 4.73, 47.94], [-7.14, 1.43, 46.67], [-0.59, 1.45, 46.68], [-7.18, 4.52, 46.52], [-0.56, 4.59, 46.53], [-3.86, 1.49, 46.2], [-10.47, 1.41, 46.2], [-3.91, 4.58, 46.05], [-10.48, 4.56, 46.05], [-0.62, 1.66, 44.78], [-7.15, 1.27, 44.78], [-4.03, 2.81, 44.69], [-10.64, 0.09, 44.69], [-12.52, 6.1, 44.67], [-5.91, 3.06, 44.65], [-8.47, 3.01, 44.64], [-1.89, 6.1, 44.66], [-3.77, 0.13, 44.68], [-10.35, 2.77, 44.69], [-8.65, 6.07, 44.65], [-2.07, 3.12, 44.67], [-12.31, 3.09, 44.65], [-5.71, 5.99, 44.63], [-7.21, 4.72, 44.45], [-0.59, 4.43, 44.45], [-3.87, 4.55, 43.34], [-10.47, 4.58, 43.35], [-3.87, 1.51, 43.14], [-10.51, 1.4, 43.15], [-0.57, 1.38, 42.77], [-7.13, 1.5, 42.76], [-0.57, 4.57, 42.57], [-7.18, 4.53, 42.56], [-10.42, 4.4, 41.46], [-3.85, 4.69, 41.46], [-5.34, 6.01, 41.26], [-11.93, 3.14, 41.28], [-9.0, 3.03, 41.26], [-2.38, 6.01, 41.24], [-0.67, 2.77, 41.23], [-7.29, 0.12, 41.22], [-9.17, 6.11, 41.26], [-2.55, 3.01, 41.26], [-0.41, 0.09, 41.22], [-7.0, 2.81, 41.22], [-5.12, 3.02, 41.24], [-11.72, 6.05, 41.26], [-3.84, 1.23, 41.13], [-10.51, 1.62, 41.12], [-0.54, 4.54, 39.86], [-7.18, 4.56, 39.86], [-0.58, 1.41, 39.7], [-7.16, 1.48, 39.71], [-10.46, 4.6, 39.39], [-3.87, 4.52, 39.38], [-10.51, 1.47, 39.23], [-3.88, 1.45, 39.24], [-7.43, 4.56, 37.96], [-0.86, 4.51, 38.0], [-5.83, 3.07, 37.82], [-12.41, -0.19, 37.87], [-10.33, 5.88, 37.84], [-3.75, 3.24, 37.84], [-1.82, 6.28, 37.91], [-8.41, 2.8, 37.81], [-10.33, 3.25, 37.84], [-3.74, 5.86, 37.85], [-1.83, 2.76, 37.85], [-8.4, 0.09, 37.85], [-5.82, -0.18, 37.87], [-12.42, 3.06, 37.81], [-0.25, 1.41, 37.69], [-6.85, 1.44, 37.61], [-10.5, 1.42, 36.49], [-3.86, 1.38, 36.56], [-10.52, 4.57, 36.25], [-3.96, 4.57, 36.26], [-7.16, 4.61, 35.94], [-0.66, 4.71, 36.07], [-7.11, 1.39, 35.74], [-0.61, 1.37, 35.81], [-3.55, 1.47, 34.67], [-10.21, 1.51, 34.58], [-11.78, 2.79, 34.62], [-5.11, 0.11, 34.37], [-2.53, 6.04, 34.31], [-9.07, 3.04, 34.63], [-7.07, 5.86, 34.33], [-0.46, 3.26, 34.61], [-2.52, 3.11, 34.53], [-9.16, 6.09, 34.39], [-7.01, 3.26, 34.36], [-0.46, 5.9, 34.46], [-11.7, 6.28, 34.19], [-5.08, 2.79, 34.59], [-10.74, 4.52, 34.3], [-4.17, 4.57, 34.25], [-7.26, 1.57, 33.01], [-0.57, 1.67, 33.16], [-7.69, 4.48, 32.78], [-0.42, 4.43, 33.01]], "largest_force_eV_per_A": 0.076}, "notes_on_the_results": {"warnings": ["Alone, the slab of FeSi has states deep in its gap, as a face that isn't fully reconstructed does. Its bare levels, the dipole and the work may therefore be far from a real surface's, and so may the line-up where the crystals hardly bond.", "The slab of NbO₂ carries a field, by which its levels are put 0.22 eV higher at the interface than in its middle. The values are less sure for that.", "Alone, the slab of NbO₂ has states deep in its gap, as a face that isn't fully reconstructed does. Its bare levels, the dipole and the work may therefore be far from a real surface's, and so may the line-up where the crystals hardly bond.", "In r²SCAN's narrower gaps the two crystals' bands overlap, so charge that passes between them may make the offsets too small."]}, "run_times": ["structure search with the learned potential PET-MAD and D3 (384 atoms): 1,692 s on 16 vCPUs (AMD EPYC).", "r²SCAN+rVV10 potentials and edges of a bulk crystal in our DFT code, 2 runs (8 to 48 atoms): 6 to 22 s each on 16 vCPUs (AMD EPYC).", "HSE06 band edges of a bulk crystal in our DFT code (8 atoms): 10 s on 16 vCPUs (AMD EPYC).", "HSE06 band edges of a bulk crystal in our DFT code (48 atoms): 22 s on 60 vCPUs (AMD EPYC).", "r²SCAN+rVV10 relaxation of a slab in our DFT code, 2 runs (384 atoms): 2,723 to 4,133 s each on 60 vCPUs (Intel Xeon).", "r²SCAN+rVV10 single point of a slab in our DFT code, 2 runs (384 atoms): 604 to 762 s each on 60 vCPUs (Intel Xeon).", "r²SCAN+rVV10 relaxation of a slab in our DFT code, 3 runs (192 atoms): 943 to 1,466 s each on 16 vCPUs (Intel Xeon).", "r²SCAN+rVV10 single point of a slab in our DFT code, 3 runs (192 atoms): 200 to 299 s each on 16 vCPUs (Intel Xeon)."]}